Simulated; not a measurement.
{"series": "Pairs of Y on a site of Al with a defect on a site of O in α-Al2O3, at the charge 0", "what_changes": "the partner", "about": "These values are gathered from the members' own records, and the series may have further members that aren't given here. A pair of members is compared in the methods that have both. The methods disagree on it if two put it in opposite orders, each by more than any stated margin, and it's otherwise too close to tell if one is within that margin. Signs are counted likewise. A percentage is null where the mean size is within the margin. Agreement between methods doesn't show that they're right.", "quantities": [{"quantity": "the relaxation volume, in Å³", "methods_and_checks": ["Plane-wave PAW DFT, from supercells' stresses, with each method on its own lattice. Against measurements, and as a share of their mean size, HSE06 missed the volumes of 12 dopants in Si, Ge, GaAs and diamond by 20% on average, the pressure shifts of 16 levels in Si, Ge, GaAs and InP by 19%, and the traceless dipoles of 6 defects in Si and diamond by 26%, with every clear sign right. Most of those levels' shifts are largely the band's own. No other host was checked, and so no oxide or nitride."], "members": [{"member": "C on a site of O", "HSE06": 18.1, "DD-r²SCAN": 18.0, "r²SCAN": 18.2}, {"member": "N on a site of O", "HSE06": 15.4, "DD-r²SCAN": 15.4, "r²SCAN": 15.5}, {"member": "a vacancy of O", "HSE06": 9.4, "DD-r²SCAN": 9.3, "r²SCAN": 9.5}], "agreement": {"margin": 0.7, "all methods": {"on_each_member's_sign": {"agree": 3, "disagree": 0}, "on_each_pair's_order": {"agree": 3, "disagree": 0}}, "DD-r²SCAN against HSE06": {"on_each_member's_sign": {"agree": 3, "disagree": 0}, "on_each_pair's_order": {"agree": 3, "disagree": 0}, "mean_difference": -0.0667, "mean_absolute_difference_as_percent_of_the_mean_size": 0.5, "mean_absolute_difference_in_changes_between_members_as_percent_of_their_mean_size": 1.1}, "r²SCAN against HSE06": {"on_each_member's_sign": {"agree": 3, "disagree": 0}, "on_each_pair's_order": {"agree": 3, "disagree": 0}, "mean_difference": 0.1, "mean_absolute_difference_as_percent_of_the_mean_size": 0.7, "mean_absolute_difference_in_changes_between_members_as_percent_of_their_mean_size": 0.0}}}]}